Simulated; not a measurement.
{"material": "amorphous Si₇₅Al₁₃Ta₁₂ oxide", "family": "silicate, aluminate and oxynitride glasses", "design": {"Al": 13, "Mg": 0, "Sr": 0, "La": 0, "Y": 0, "Sc": 0, "Ta": 12, "Ti": 0, "nitrogen": 0}, "nominal_atomic_percent": {"Si": 25.04, "Al": 4.34, "Ta": 4.01, "O": 66.61}, "method": "One small cell of this glass, which a learned potential quenched from the melt. r²SCAN in the DFT code relaxed the atoms without spin, in a cell whose volume the potential had set, and HSE06 was run on the result. A gap lies between a cell's highest filled and lowest empty levels at Γ, so tail and defect states count. The formation energy is from the elements' crystals and O₂ and N₂ molecules, with no correction. The quench is many orders of magnitude faster than any real melt's, and the glass has no hydrogen or pores, so a deposited film may be denser or lighter. This composition may crystallise or unmix when it is really melted.", "check_against_measurements": "None of these values has been checked against measurements.", "atoms_in_the_cell": {"Al": 3, "O": 52, "Si": 20, "Ta": 3}, "shows_crystalline_order": false, "formation_energy_ev_per_atom": -2.917, "r2scan_gap_ev": 4.106, "hse06_gap_ev": 5.313, "relaxation": {"converged": true, "steps": 8, "energy_change_ev": -0.11, "largest_force_left_ev_per_angstrom": 0.054}, "structure_from_the_learned_potential": {"cubic_cell_side_angstrom": 10.66, "positions_angstrom": {"Al": [[6.343, 2.978, 8.355], [5.443, 1.671, 6.159], [4.007, 6.186, 3.394]], "O": [[2.652, 0.693, 6.287], [3.771, 3.406, 0.964], [9.567, 4.613, 0.818], [6.456, 8.513, 1.108], [10.276, 10.563, 0.399], [10.148, 0.166, 3.274], [4.721, 2.823, 7.395], [5.752, 2.16, 1.817], [0.451, 10.167, 5.768], [2.743, 5.076, 2.894], [3.983, 1.043, 10.542], [1.219, 3.53, 1.374], [9.217, 1.772, 7.864], [7.377, 6.014, 0.875], [8.671, 6.177, 5.064], [5.311, 4.99, 3.11], [5.909, 2.689, 9.972], [6.369, 5.736, 6.109], [10.125, 8.844, 9.174], [5.07, 7.428, 7.497], [5.592, 9.927, 3.033], [2.009, 3.501, 7.903], [5.184, 6.663, 10.365], [4.087, 4.666, 9.108], [8.045, 10.433, 1.935], [3.487, 9.853, 1.492], [7.471, 8.211, 3.502], [10.628, 2.99, 9.776], [7.924, 4.195, 2.779], [9.824, 4.591, 7.151], [2.992, 7.143, 8.958], [9.732, 8.539, 4.504], [7.567, 7.899, 9.657], [3.784, 5.124, 6.639], [4.106, 7.667, 2.533], [0.532, 2.072, 6.336], [1.901, 9.821, 10.195], [4.259, 6.882, 4.956], [5.957, 2.594, 4.755], [7.348, 4.351, 8.015], [3.286, 9.662, 4.226], [9.627, 2.059, 1.487], [0.758, 0.342, 8.327], [2.664, 5.651, 0.374], [8.656, 0.258, 5.592], [8.096, 9.947, 7.975], [4.283, 9.361, 9.396], [6.852, 1.561, 7.257], [9.28, 6.538, 2.626], [5.044, 0.03, 5.931], [3.145, 8.992, 6.933], [8.668, 7.3, 7.545]], "Si": [[9.537, 0.451, 1.764], [4.104, 9.226, 2.858], [10.433, 3.255, 0.711], [3.44, 10.167, 10.576], [4.869, 6.31, 6.295], [8.618, 8.537, 8.616], [2.583, 4.413, 1.451], [6.941, 9.305, 2.411], [3.874, 8.297, 8.206], [4.839, 2.312, 0.435], [3.748, 6.048, 9.905], [9.864, 10.141, 4.743], [8.78, 7.354, 3.956], [6.629, 7.25, 0.148], [3.543, 3.981, 7.737], [3.57, 10.086, 5.778], [8.264, 0.686, 7.147], [1.11, 0.611, 6.727], [0.407, 10.084, 9.688], [8.54, 5.362, 1.783]], "Ta": [[8.156, 5.648, 6.844], [6.23, 3.438, 3.126], [0.031, 3.101, 7.862]]}}, "structure_relaxed_by_dft": {"cubic_cell_side_angstrom": 10.66, "positions_angstrom": {"Al": [[6.351, 2.994, 8.385], [5.459, 1.669, 6.179], [3.98, 6.185, 3.423]], "O": [[2.643, 0.649, 6.288], [3.71, 3.422, 0.94], [9.509, 4.614, 0.757], [6.407, 8.574, 1.062], [10.284, 10.572, 0.406], [10.155, 0.214, 3.278], [4.726, 2.825, 7.418], [5.686, 2.206, 1.852], [0.434, 10.129, 5.754], [2.712, 5.097, 2.9], [3.983, 1.048, 10.527], [1.167, 3.586, 1.382], [9.206, 1.797, 7.875], [7.352, 6.067, 0.911], [8.683, 6.209, 5.055], [5.259, 4.927, 3.158], [5.904, 2.723, 10.008], [6.413, 5.753, 6.124], [10.129, 8.806, 9.225], [5.093, 7.405, 7.523], [5.607, 9.915, 3.059], [2.006, 3.551, 7.869], [5.16, 6.672, 10.369], [4.081, 4.682, 9.098], [8.057, 10.423, 1.946], [3.523, 9.849, 1.495], [7.453, 8.137, 3.415], [10.645, 2.986, 9.77], [7.906, 4.218, 2.761], [9.86, 4.558, 7.119], [2.987, 7.152, 8.952], [9.688, 8.571, 4.438], [7.549, 7.892, 9.646], [3.826, 5.111, 6.605], [4.126, 7.642, 2.522], [0.532, 2.027, 6.357], [1.917, 9.829, 10.188], [4.312, 6.906, 4.964], [6.018, 2.607, 4.809], [7.38, 4.341, 8.014], [3.304, 9.618, 4.228], [9.602, 2.073, 1.475], [0.709, 0.3, 8.317], [2.648, 5.676, 0.378], [8.657, 0.276, 5.598], [8.152, 9.928, 7.972], [4.3, 9.356, 9.398], [6.849, 1.533, 7.302], [9.325, 6.518, 2.606], [5.042, 0.041, 5.917], [3.192, 8.965, 6.925], [8.694, 7.267, 7.572]], "Si": [[9.538, 0.466, 1.766], [4.128, 9.199, 2.858], [10.409, 3.271, 0.691], [3.462, 10.165, 10.581], [4.901, 6.312, 6.299], [8.631, 8.517, 8.637], [2.546, 4.445, 1.455], [6.937, 9.298, 2.393], [3.898, 8.284, 8.214], [4.798, 2.337, 0.445], [3.724, 6.053, 9.905], [9.852, 10.155, 4.726], [8.786, 7.345, 3.906], [6.594, 7.276, 0.146], [3.548, 4.001, 7.728], [3.582, 10.065, 5.769], [8.28, 0.684, 7.162], [1.1, 0.562, 6.725], [0.408, 10.065, 9.705], [8.532, 5.377, 1.766]], "Ta": [[8.186, 5.633, 6.83], [6.235, 3.435, 3.167], [0.052, 3.089, 7.856]]}}, "run_times": ["a learned potential's quench at 7 K/ps in LAMMPS, 4 melts to a run, 4 runs (399 to 401 atoms): 3,500 to 3,933 s each on 4 vCPUs (AMD EPYC).", "a learned potential's quench of 6 small cells in LAMMPS (78 atoms): 215 s on 4 vCPUs (AMD EPYC).", "r²SCAN relaxation, 6 runs (78 to 83 atoms): 43 to 97 s each on 16 vCPUs (AMD EPYC, Intel Xeon).", "r²SCAN single point, 6 runs (78 to 83 atoms): 6 to 18 s each on 16 vCPUs (AMD EPYC, Intel Xeon).", "HSE06 single point, 6 runs (78 to 83 atoms): 14 to 48 s each on 16 vCPUs (AMD EPYC, Intel Xeon)."]}